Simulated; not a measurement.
{"material": "HfO2 with Si on 12.5% of the cation sites, as a (111) film at 0% biaxial strain", "wanted": "its polar phase's reversal", "method": "Plane-wave PAW r²SCAN+rVV10 relaxations, in a cell of 96 sites, from starts that the learned potential PET-MAD proposed.", "no_result": "No stress-free polar phase was found for this composition, so there was no plane from which to strain a film.", "run_times": ["one phase's search with PET-MAD, and its r²SCAN+rVV10 relaxations, 10 runs (96 atoms): 308 to 1,415 s each on 4 vCPUs (AMD EPYC)."]}